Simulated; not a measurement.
{"material": "P6₃/mmc InSe(0001) on C2/c Y₂SiO₅(10-1)", "family": "junctions of semiconductors and insulators", "design": {"substrate": "Y2SiO5", "film": "InSe", "fit": 1}, "method": "One abrupt interface between two stoichiometric slabs in vacuum, at 0 K, with the film strained to the substrate. Indices are on the axes of each space group's standard setting. Each crystal was relaxed beforehand in r²SCAN+rVV10 in VASP. The learned potential PET-MAD ranked its faces and endings, and with D3 chose the arrangement, and but for magnetic metals and some other magnets set the film's thinning and inner displacements and each slab's far face, which DFT holds as they are. r²SCAN+rVV10 in our DFT code (PAW, 480 eV, dipole correction) relaxed up to 6 Å on each side of the interface, and the same atoms of each slab alone, for up to three pairs of endings. The values are those of the pair with the highest work of separation less the cost of its two cuts, which is the potential's less what the bare slabs gain in DFT. Band edges are those of the unstrained bulk crystals in HSE06, plus any spin–orbit shift from r²SCAN in VASP, lined up by the atoms' potentials in each slab's middle, and followed to the interface along any field there.", "check_against_measurements": {"summary": "The valence offsets were compared with published measurements on 103 pairs, whatever face was measured, and the conduction offsets on 40, many of them derived from measured gaps. They were 0.91 and 0.93 eV off (root mean square). Half of the valence offsets were within 0.38 eV, but 19 missed by over 1 eV, and the worst by 3.9 eV. Sorted afterwards, those with a face that is said to be made neutral by a partly filled plane, or with a warning of a field, did no better than predicting no change, and those with a gap of over 6 eV were about 1.2 eV off. The work and the dipole are unchecked. About a fifth of the library was added after this comparison: most of its magnets, ordered alloys and semimetals, every crystal of over 24 atoms, and those with Pr, Nd or a noble gas.", "properties": {"valence offset": {"bar": "missed, with a mean error in a change of 0.92 eV, against a bar of 0.35 and 1.76 for predicting no change", "least_change_taken_as_resolved": "0.95 eV"}, "conduction offset": {"bar": "missed, with a mean error in a change of 0.70 eV, against a bar of 0.35 and 1.42 for predicting no change", "least_change_taken_as_resolved": "0.95 eV"}}}, "known_limit": "Our DFT code often warns that a k-mesh, which is shifted off Γ, lacks the crystal's symmetry. For 107 bulk crystals with that warning, the HSE06 gaps were within 0.1 eV of VASP's. Its effect on the slabs is untested.", "warnings": ["Only those faces of Y₂SiO₅ that have small cells were tried, so it may have one of lower energy.", "Nothing tests how far the two crystals would react in time, or whether this interface could be grown. Other faces, endings or oxygen contents can give very different values."], "substrate": {"formula": "Y2SiO5", "space_group": "C2/c", "lattice_lengths_A": [14.412, 6.704, 10.377], "face": "(10-1)", "cells_in_the_ending": 1, "outer_planes_before_relaxing": "O₄, Y₂ at 0.4 Å, Si₂O₂ at 1.0 Å, Y₂O₂ at 1.7 Å", "on_the_relaxed_bare_face": "each element's outermost atom lies at a depth of 0.0 Å for O, 0.7 Å for Y and 0.8 Å for Si", "hse06_gap_eV": 6.56, "r2scan_rvv10_gap_without_spin_orbit_coupling_eV": 5.42, "spin_orbit_coupling_included": true, "bare_ionisation_energy_eV": 8.19, "bare_electron_affinity_eV": 1.63}, "film": {"formula": "InSe", "space_group": "P6_3/mmc", "lattice_lengths_A": [4.026, 4.026, 16.911], "face": "(0001)", "cells_in_the_ending": 1, "outer_planes_before_relaxing": "Se, In at 1.3 Å", "on_the_relaxed_bare_face": "each element's outermost atom lies at a depth of 0.0 Å for Se and 1.3 Å for In", "note": "The lattice lengths are the unstrained crystal's, and the bare levels the strained film's.", "hse06_gap_eV": 1.12, "r2scan_rvv10_gap_without_spin_orbit_coupling_eV": 0.81, "spin_orbit_coupling_included": true, "bare_ionisation_energy_eV": 5.69, "bare_electron_affinity_eV": 4.57}, "fit": "6 cells of InSe(0001) on 1 of Y₂SiO₅(10-1), with [1-100] along [010], in 83.7 Å² and 200 atoms; the film is strained by +3.4% and −3.9% in the plane and +0.1% along its normal", "values": {"valence_offset_eV": 2.02, "conduction_offset_eV": -3.42, "work_of_separation_J_per_m2": 0.29, "shortest_distance_across_A": 3.02, "interface_dipole_eV": -0.48, "alignment": "straddling (type I), with the lower conduction edge in InSe and the higher valence edge in InSe"}, "standard_errors": {}, "definitions": {"valence_offset_eV": "The film's valence edge less the substrate's.", "conduction_offset_eV": "The film's conduction edge less the substrate's.", "work_of_separation_J_per_m2": "The energy to part the interface into two relaxed slabs, with the film still strained.", "shortest_distance_across_A": "The shortest distance between an atom of the substrate and one of the film.", "interface_dipole_eV": "How far joining raises the film's levels against the substrate's, from where a common vacuum level puts them."}, "search": ["the learned potential PET-MAD, with D3's dispersion, relaxed 32 placings of 2 pairs of endings, and has a work of separation of 0.34 J/m² for this one", "Y₂SiO₅ ends, before relaxing and in one cell of its face, in O₄, Y₂ at 0.4 Å, Si₂O₂ at 1.0 Å, Y₂O₂ at 1.7 Å", "InSe ends, before relaxing and in one cell of its face, in Se, In at 1.3 Å"], "other_endings": ["in the same DFT with Y₂SiO₅ ending in O₂, Y₂O₂ at 0.4 Å, Si₂O₂ at 1.2 Å, Y₂O₂ at 1.8 Å, which ranks 0.08 J/m² behind: valence offset +1.57 eV, conduction offset −3.87 eV, dipole +0.08 eV and work of separation 0.34 J/m², with a bare ionisation energy of 7.17 eV for Y₂SiO₅ and Se–O nearest across (its joined cell's furthest atom, of O, moved 0.29 Å)"], "bonding": "shortest distance across 3.02 Å (Se–O, the film's atom first); contacts within 1.17 times their covalent radii and 0.7 Å of both atoms' shortest: Se–Y 3.6 per nm² at 3.28–3.58 Å", "structure": {"cell_A": [[6.704, 0.0, 0.0], [0.0, 12.488, 0.0], [0.0, 0.0, 57.6]], "symbols": "O O O O Y Y O O Si Si Y Y O O O O O O O O Y Y Si Si O O Y Y O O O O O O O O Y Y O O Si Si Y Y O O O O O O O O Y Y Si Si O O Y Y O O O O O O O O Y Y O O Si Si Y Y O O O O O O O O Y Y Si Si O O Y Y O O O O O O O O Y Y O O Si Si Y Y O O O O O O O O Y Y Si Si O O Y Y O O O O Se In In Se Se In In Se Se In In Se Se In In Se Se In In Se Se In In Se Se In In Se Se In In Se Se In In Se Se In In Se Se In In Se Se In In Se Se In In Se Se In In Se Se In In Se Se In In Se Se In In Se Se In In Se", "substrate_atoms": 128, "positions_from_the_learned_potential_A": [[1.58, 6.9, 6.83], [1.78, 0.65, 6.83], [0.39, 9.42, 6.66], [2.98, 3.18, 6.69], [1.71, 4.81, 7.39], [1.65, 11.05, 7.38], [3.74, 10.59, 7.62], [6.33, 4.35, 7.62], [0.77, 8.1, 7.53], [2.59, 1.86, 7.54], [5.97, 2.32, 8.33], [4.08, 8.55, 8.34], [1.82, 8.75, 8.65], [1.52, 2.51, 8.65], [3.91, 1.32, 8.38], [6.14, 7.56, 8.36], [6.33, 0.09, 9.02], [3.73, 6.33, 9.02], [1.38, 5.3, 9.6], [1.97, 11.54, 9.6], [4.23, 11.78, 9.43], [5.83, 5.54, 9.43], [2.75, 5.92, 10.26], [0.6, 12.17, 10.26], [5.97, 3.35, 10.22], [4.09, 9.59, 10.22], [1.71, 9.34, 10.79], [1.65, 3.1, 10.79], [3.37, 4.61, 11.0], [6.68, 10.86, 10.99], [2.44, 7.16, 11.23], [0.92, 0.92, 11.23], [4.31, 12.09, 11.75], [5.74, 5.85, 11.75], [3.34, 2.12, 12.03], [0.01, 8.36, 12.03], [4.99, 9.9, 12.22], [5.06, 3.65, 12.22], [0.65, 3.32, 12.7], [2.7, 9.57, 12.7], [3.96, 0.81, 12.78], [6.09, 7.05, 12.78], [2.5, 7.41, 13.45], [0.85, 1.17, 13.45], [5.29, 1.43, 13.52], [4.77, 7.67, 13.52], [0.44, 6.56, 13.92], [2.91, 0.32, 13.92], [2.91, 5.28, 14.12], [0.44, 11.52, 14.12], [4.77, 10.41, 14.52], [5.29, 4.16, 14.52], [0.85, 4.43, 14.6], [2.5, 10.67, 14.6], [6.09, 11.03, 15.27], [3.96, 4.79, 15.27], [2.7, 8.52, 15.34], [0.65, 2.27, 15.34], [5.06, 1.94, 15.82], [4.99, 8.19, 15.82], [0.01, 9.72, 16.01], [3.34, 3.47, 16.01], [5.72, 12.25, 16.26], [4.33, 6.0, 16.26], [0.98, 4.72, 16.85], [2.37, 10.96, 16.85], [6.7, 7.25, 17.1], [3.36, 1.0, 17.1], [1.64, 2.53, 17.29], [1.71, 8.78, 17.29], [4.0, 8.45, 17.77], [6.06, 2.2, 17.77], [0.61, 5.93, 17.84], [2.74, 12.18, 17.84], [5.86, 0.05, 18.51], [4.2, 6.29, 18.51], [1.94, 6.56, 18.59], [1.41, 0.31, 18.59], [3.79, 11.69, 18.99], [6.27, 5.44, 18.99], [6.27, 10.4, 19.19], [3.79, 4.16, 19.19], [1.41, 3.05, 19.59], [1.94, 9.29, 19.59], [4.2, 9.55, 19.66], [5.86, 3.31, 19.66], [2.74, 3.67, 20.33], [0.61, 9.91, 20.33], [6.06, 1.16, 20.41], [4.0, 7.4, 20.41], [1.71, 7.07, 20.89], [1.64, 0.82, 20.89], [3.36, 2.34, 21.07], [6.68, 8.6, 21.06], [2.41, 4.87, 21.36], [0.96, 11.14, 21.32], [4.27, 9.83, 21.9], [5.72, 3.57, 21.88], [3.25, 12.33, 22.27], [6.68, 6.11, 22.0], [5.0, 7.65, 22.34], [5.05, 1.36, 22.32], [0.72, 1.18, 22.85], [2.62, 7.3, 22.9], [3.96, 11.01, 22.94], [6.16, 4.81, 22.81], [2.62, 5.11, 23.67], [0.96, 11.47, 23.61], [5.33, 11.68, 23.55], [4.86, 5.47, 23.58], [0.53, 4.35, 23.94], [2.99, 10.53, 24.16], [2.88, 3.11, 24.77], [0.45, 9.38, 24.22], [4.76, 8.17, 24.56], [5.24, 1.91, 24.45], [0.78, 2.2, 24.75], [2.42, 8.28, 24.81], [6.04, 8.9, 25.32], [4.25, 2.65, 25.56], [3.0, 6.27, 25.5], [0.53, 0.14, 25.45], [5.16, 12.2, 25.79], [5.12, 6.03, 25.78], [0.1, 7.61, 26.0], [3.95, 1.41, 26.55], [5.46, 10.09, 26.21], [5.14, 3.89, 26.1], [3.82, 7.7, 50.94], [2.76, 9.78, 49.66], [2.76, 9.78, 46.87], [3.81, 7.7, 45.6], [2.78, 9.78, 42.47], [3.84, 7.7, 41.2], [3.84, 7.7, 38.41], [2.79, 9.78, 37.14], [3.82, 7.7, 34.0], [2.77, 9.77, 32.76], [2.81, 9.73, 29.97], [3.85, 7.67, 28.61], [3.82, 11.86, 50.94], [2.76, 1.45, 49.66], [2.76, 1.46, 46.87], [3.81, 11.86, 45.6], [2.78, 1.45, 42.47], [3.84, 11.86, 41.2], [3.84, 11.86, 38.41], [2.79, 1.46, 37.14], [3.82, 11.86, 34.0], [2.76, 1.45, 32.73], [2.75, 1.45, 29.92], [3.85, 11.81, 28.75], [0.47, 9.78, 50.94], [6.12, 11.86, 49.66], [6.11, 11.86, 46.87], [0.46, 9.78, 45.6], [6.14, 11.86, 42.47], [0.49, 9.78, 41.2], [0.49, 9.78, 38.41], [6.14, 11.86, 37.14], [0.46, 9.78, 34.0], [6.12, 11.86, 32.75], [6.19, 11.83, 29.96], [0.55, 9.78, 28.67], [3.82, 3.53, 50.94], [2.76, 5.61, 49.66], [2.76, 5.62, 46.87], [3.81, 3.54, 45.6], [2.78, 5.62, 42.47], [3.84, 3.54, 41.2], [3.84, 3.54, 38.41], [2.79, 5.62, 37.14], [3.82, 3.53, 34.0], [2.76, 5.63, 32.75], [2.74, 5.65, 29.96], [3.76, 3.57, 28.77], [0.47, 1.45, 50.94], [6.12, 3.53, 49.66], [6.11, 3.54, 46.87], [0.46, 1.46, 45.6], [6.14, 3.54, 42.47], [0.49, 1.46, 41.2], [0.49, 1.46, 38.41], [6.14, 3.54, 37.14], [0.46, 1.45, 34.0], [6.12, 3.53, 32.74], [6.09, 3.53, 29.95], [0.44, 1.46, 28.65], [0.47, 5.61, 50.94], [6.12, 7.69, 49.66], [6.11, 7.7, 46.87], [0.46, 5.62, 45.6], [6.14, 7.7, 42.47], [0.49, 5.62, 41.2], [0.49, 5.62, 38.41], [6.14, 7.7, 37.14], [0.46, 5.61, 34.0], [6.11, 7.69, 32.73], [6.15, 7.71, 29.92], [0.44, 5.6, 28.66]], "relaxed_positions_A": [[1.58, 6.9, 6.83], [1.78, 0.65, 6.83], [0.39, 9.42, 6.66], [2.98, 3.18, 6.69], [1.71, 4.81, 7.39], [1.65, 11.05, 7.38], [3.74, 10.59, 7.62], [6.33, 4.35, 7.62], [0.77, 8.1, 7.53], [2.59, 1.86, 7.54], [5.97, 2.32, 8.33], [4.08, 8.55, 8.34], [1.82, 8.75, 8.65], [1.52, 2.51, 8.65], [3.91, 1.32, 8.38], [6.14, 7.56, 8.36], [6.33, 0.09, 9.02], [3.73, 6.33, 9.02], [1.38, 5.3, 9.6], [1.97, 11.54, 9.6], [4.23, 11.78, 9.43], [5.83, 5.54, 9.43], [2.75, 5.92, 10.26], [0.6, 12.17, 10.26], [5.97, 3.35, 10.22], [4.09, 9.59, 10.22], [1.71, 9.34, 10.79], [1.65, 3.1, 10.79], [3.37, 4.61, 11.0], [6.68, 10.86, 10.99], [2.44, 7.16, 11.23], [0.92, 0.92, 11.23], [4.31, 12.09, 11.75], [5.74, 5.85, 11.75], [3.34, 2.12, 12.03], [0.01, 8.36, 12.03], [4.99, 9.9, 12.22], [5.06, 3.65, 12.22], [0.65, 3.32, 12.7], [2.7, 9.57, 12.7], [3.96, 0.81, 12.78], [6.09, 7.05, 12.78], [2.5, 7.41, 13.45], [0.85, 1.17, 13.45], [5.29, 1.43, 13.52], [4.77, 7.67, 13.52], [0.44, 6.56, 13.92], [2.91, 0.32, 13.92], [2.91, 5.28, 14.12], [0.44, 11.52, 14.12], [4.77, 10.41, 14.52], [5.29, 4.16, 14.52], [0.85, 4.43, 14.6], [2.5, 10.67, 14.6], [6.09, 11.03, 15.27], [3.96, 4.79, 15.27], [2.7, 8.52, 15.34], [0.65, 2.27, 15.34], [5.06, 1.94, 15.82], [4.99, 8.19, 15.82], [0.01, 9.72, 16.01], [3.34, 3.47, 16.01], [5.72, 12.25, 16.26], [4.33, 6.0, 16.26], [0.98, 4.72, 16.85], [2.37, 10.96, 16.85], [6.7, 7.25, 17.1], [3.36, 1.0, 17.1], [1.64, 2.53, 17.29], [1.71, 8.78, 17.29], [4.0, 8.45, 17.77], [6.06, 2.2, 17.77], [0.61, 5.93, 17.84], [2.74, 12.18, 17.84], [5.86, 0.05, 18.51], [4.2, 6.29, 18.51], [1.94, 6.56, 18.59], [1.41, 0.31, 18.59], [3.79, 11.69, 18.99], [6.27, 5.44, 18.99], [6.27, 10.4, 19.19], [3.79, 4.16, 19.19], [1.41, 3.05, 19.59], [1.94, 9.29, 19.59], [4.2, 9.55, 19.66], [5.86, 3.31, 19.66], [2.74, 3.67, 20.33], [0.61, 9.91, 20.33], [6.06, 1.16, 20.41], [4.0, 7.4, 20.41], [1.71, 7.07, 20.89], [1.64, 0.82, 20.89], [3.36, 2.34, 21.08], [6.69, 8.61, 21.07], [2.41, 4.87, 21.36], [0.96, 11.14, 21.33], [4.27, 9.83, 21.91], [5.73, 3.57, 21.89], [3.26, 12.34, 22.26], [6.69, 6.12, 22.02], [4.99, 7.66, 22.34], [5.06, 1.37, 22.32], [0.72, 1.18, 22.86], [2.62, 7.32, 22.9], [3.97, 11.02, 22.94], [6.15, 4.81, 22.82], [2.6, 5.13, 23.67], [0.96, 11.48, 23.61], [5.34, 11.69, 23.54], [4.84, 5.47, 23.57], [0.51, 4.36, 23.96], [2.99, 10.55, 24.16], [2.88, 3.12, 24.75], [0.46, 9.4, 24.28], [4.76, 8.19, 24.55], [5.25, 1.92, 24.46], [0.79, 2.2, 24.75], [2.43, 8.3, 24.79], [6.02, 8.91, 25.35], [4.24, 2.66, 25.56], [2.99, 6.3, 25.49], [0.52, 0.15, 25.45], [5.15, 12.21, 25.78], [5.1, 6.04, 25.77], [0.03, 7.62, 26.07], [3.93, 1.42, 26.54], [5.43, 10.11, 26.23], [5.11, 3.9, 26.12], [3.82, 7.68, 50.95], [2.77, 9.76, 49.68], [2.77, 9.76, 46.89], [3.82, 7.68, 45.62], [2.79, 9.76, 42.48], [3.84, 7.68, 41.21], [3.85, 7.68, 38.42], [2.79, 9.76, 37.15], [3.82, 7.68, 34.02], [2.78, 9.75, 32.77], [2.8, 9.71, 30.0], [3.84, 7.65, 28.65], [3.82, 11.84, 50.95], [2.77, 1.43, 49.68], [2.77, 1.44, 46.89], [3.82, 11.84, 45.62], [2.79, 1.44, 42.48], [3.84, 11.84, 41.21], [3.85, 11.84, 38.42], [2.79, 1.44, 37.15], [3.82, 11.84, 34.02], [2.76, 1.43, 32.73], [2.74, 1.42, 29.94], [3.84, 11.79, 28.75], [0.47, 9.76, 50.95], [6.12, 11.84, 49.68], [6.12, 11.84, 46.89], [0.47, 9.76, 45.62], [6.14, 11.84, 42.48], [0.49, 9.76, 41.21], [0.49, 9.76, 38.42], [6.14, 11.84, 37.15], [0.47, 9.76, 34.02], [6.13, 11.84, 32.76], [6.17, 11.82, 29.97], [0.55, 9.76, 28.69], [3.82, 3.51, 50.95], [2.77, 5.59, 49.68], [2.77, 5.6, 46.89], [3.82, 3.52, 45.62], [2.79, 5.6, 42.48], [3.84, 3.52, 41.21], [3.85, 3.52, 38.42], [2.79, 5.6, 37.15], [3.82, 3.51, 34.02], [2.76, 5.61, 32.77], [2.73, 5.63, 30.0], [3.75, 3.55, 28.8], [0.47, 1.43, 50.95], [6.12, 3.51, 49.68], [6.12, 3.52, 46.89], [0.47, 1.44, 45.62], [6.14, 3.52, 42.48], [0.49, 1.44, 41.21], [0.49, 1.44, 38.42], [6.14, 3.52, 37.15], [0.47, 1.43, 34.02], [6.12, 3.51, 32.75], [6.1, 3.52, 29.96], [0.44, 1.45, 28.66], [0.47, 5.6, 50.95], [6.12, 7.68, 49.68], [6.12, 7.68, 46.89], [0.47, 5.6, 45.62], [6.14, 7.68, 42.48], [0.49, 5.6, 41.21], [0.49, 5.6, 38.42], [6.14, 7.68, 37.15], [0.47, 5.59, 34.02], [6.12, 7.67, 32.73], [6.15, 7.69, 29.93], [0.45, 5.58, 28.67]], "largest_force_eV_per_A": 0.043}, "run_times": ["structure search with the learned potential PET-MAD and D3 (200 atoms): 614 s on 16 vCPUs (AMD EPYC).", "r²SCAN+rVV10 potentials and edges of a bulk crystal in our DFT code, 2 runs (8 to 32 atoms): 8 to 22 s each on 16 vCPUs (Intel Xeon).", "HSE06 band edges of a bulk crystal in our DFT code (32 atoms): 7 s on 60 vCPUs (AMD EPYC).", "HSE06 band edges of a bulk crystal in our DFT code (8 atoms): 14 s on 16 vCPUs (Intel Xeon).", "r²SCAN+rVV10 relaxation of a slab in our DFT code, 5 runs (72 to 200 atoms): 133 to 1,626 s each on 16 vCPUs (Intel Xeon).", "r²SCAN+rVV10 single point of a slab in our DFT code, 5 runs (72 to 200 atoms): 100 to 386 s each on 16 vCPUs (Intel Xeon)."]}